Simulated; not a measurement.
{"property": "cleavage with guests", "host": "Rh", "host_structure": "fcc", "plane": "(1 1 1)", "guest": "Fe on Rh sites", "coverage": "4.0 per nm², which is 1 in 4 of the plane's own cells", "series": ["The cleavage of fcc Rh on (1 1 1), with guests on Rh sites, 1 in 4 cells", "The cleavage of fcc Rh on (1 1 1), with Fe on Rh sites"], "definition": "The guests lie in an ordered sheet at the cut. The work of separation is the energy to part the crystal at a cut, per unit area, and so is the sum of the two new faces' energies. The rigid one moves the two sides apart with no atom relaxed, and the traction is its slope with the opening. The relaxed work's change for each guest is the guest's energy on the new face less that in the crystal, which is the segregation energy in Rice and Wang's theory of embrittlement. A negative one weakens the crystal. The number of guests is fixed, as in a fast fracture, and every cell is neutral. The relaxed work takes them from their lowest form in the crystal to their lowest on a face, and the rigid one parts the crystal as it has relaxed around them. The rigid values are those of one cut. The cut one layer further along, or one that leaves the guests on the other half, can be weaker. Other defects of the same atoms in the crystal, such as an interstitial guest beside a vacancy, weren't searched, and may be lower. The z axis is the plane's normal, so a slab's upper face is (1 1 1).", "method": "r²SCAN in VASP 6.6.1 (a patched build), on 28 sites that are 15.4 Å thick, in a cell of 5.37 × 5.37 Å at 60°, with about 12.5 Å of vacuum once they're apart. The learned potential PET-MAD ranked the plane's cuts, of which r²SCAN's lowest was taken, and searched the clean faces for a reconstruction in this cell. It then relaxed the guest from the faces' outermost Rh sites, and from each sort of Rh site in the crystal, in 22 relaxations. r²SCAN relaxed the lowest forms, and every value and structure here is DFT's. In the crystal the plane's lattice and the cell's lean were held, and its height relaxed on the coarser mesh, so the traction at no opening isn't quite zero. The guest started from 9 and 3 μB, which VASP spreads over all its valence electrons, so that its d shell gets under half. In the guest's relaxations, the host's own atoms were given moments only on a face whose clean form has some. Proposed forms in which a layer peels off, or a whole dense plane of a clean face slides onto other sites, were left out, since in a metastable crystal they begin another phase. The slab's middle, with 4 of its atoms, was held as in the crystal. The rest was relaxed on 25 k-points, and the energy is on 75 k-points, with Methfessel–Paxton smearing of 0.16 eV and, where its faces differ, a dipole correction. A relaxation had that only if the slab has a gap and its two vacuum levels differ by over 1 eV. The closed cell has the same points in the plane, and its cut was opened by lengthening its third vector, with fewer points along that as it opens, which can move the curve's tail by up to 3% of the work. All values are from plane waves to 600 eV and the PAW datasets Rh_sv_GW and Fe_sv_GW. Stresses were corrected for the basis's Pulay stress. Moments, parallel on each face, were tried on any d elements among the atoms that lose bonds. A magnetic state is given if it's over 4 meV lower, so where moments are just setting in, a traction can be too high by a few per cent of the peak. PBEsol, RPBE and r²SCAN+rVV10 repeated the key energies, and the traction at r²SCAN's peak, as single points on its structures, strained to their own lattices, but for r²SCAN+rVV10, which is on r²SCAN's. The other functionals had the starting moments of r²SCAN's magnetic states, and tried no others. Bader's charges are from critic2. Neighbours are listed out to 3.28 Å, or to 1.22 times the nearest one's distance if that is more, and gaps are those on the k-mesh. There is no spin–orbit coupling, zero-point motion or temperature.", "known_errors": "On the cases calculated so far, the main method missed its check against published measurements, most of them taken from abstracts or at second hand: against solutes' measured enthalpies of segregation to elements' surfaces, the sign was right in 63 of 69. The size was off by 85% (0.33 eV) at the median of 30, and typically 1.7 times the measured one, and the order was right in 87% of the pairs whose measurements differ by over 30%. In a few tests, a finer k-mesh, a thicker slab or single points in a second code, our DFT code, moved a guest's change in the relaxed work by about 0.01 eV, or under 1% of its cell's work. A harder search of 9 random cases moved none by over 0.01 eV. Those forms are included, but a face, or a guest on a site, may have a lower one too. The changes in the rigid work and the traction depend far more on the guest's form, and on how it lies to the cut: with N in AlN, two equally low forms give the first as 0.0 and −1.0 eV. ", "doubts": ["Some of these results are doubtful; see the notes after them."], "change_in_the_relaxed_work_eV_per_guest": {"r2SCAN": 0.0, "PBEsol": 0.0, "RPBE": 0.04, "r2SCAN+rVV10": -0.04}, "agreement_on_that_change": "The methods disagree on the sign. The methods span 0.08 eV, or 400% of their mean size.", "change_in_the_relaxed_work_percent": {"r2SCAN": 0.0, "PBEsol": 0.0, "RPBE": 0.7, "r2SCAN+rVV10": -0.5}, "change_in_the_rigid_work_eV_per_guest": {"r2SCAN": 0.02, "PBEsol": 0.04, "RPBE": 0.07, "r2SCAN+rVV10": -0.01}, "change_in_the_peak_traction_percent": {"r2SCAN": -1.9, "PBEsol": -2.4, "RPBE": -2.0, "r2SCAN+rVV10": -2.1}, "agreement_on_the_traction's_change": "The methods agree on the sign. They span 0.5 percentage points, or 24% of their mean size.", "relaxed_work_of_separation_J_per_m2": {"with_guests": {"r2SCAN": 4.54, "PBEsol": 4.91, "RPBE": 3.68, "r2SCAN+rVV10": 5.3}, "clean": {"r2SCAN": 4.54, "PBEsol": 4.91, "RPBE": 3.65, "r2SCAN+rVV10": 5.32}}, "peak_traction_GPa": {"with_guests": {"r2SCAN": 33.9, "PBEsol": 36.9, "RPBE": 29.2, "r2SCAN+rVV10": 36.3}, "clean": {"r2SCAN": 34.5, "PBEsol": 37.8, "RPBE": 29.8, "r2SCAN+rVV10": 37.1}}, "cut": {"bonds_broken_in_the_cell": "12 Rh–Rh of 2.69 Å", "outermost_atoms": "4 Rh on both faces", "gap_between_its_atomic_planes_ang": 2.19}, "perfect_crystal_r2SCAN": {"space_group": "Fm-3m (225)", "conventional_cell_to_which_the_indices_refer": {"a_ang": 3.8}, "atoms": [{"element": "Rh", "neighbours_ang": "12 Rh at 2.687", "bader_charge_e": 0.0}]}, "guest_in_the_crystal_r2SCAN": {"distance_from_the_cut's_middle_ang": 1.09, "neighbours_ang": "6 Rh at 2.671, 6 Rh at 2.687", "bader_charge_e": 0.8, "moment_muB": 3.42, "expansion_along_the_normal_on_the_coarser_mesh_ang": 0.01, "that_on_the_finer_mesh_estimated_from_its_remaining_stress_ang": -0.02, "starts_on_the_coarser_mesh": [{"start": "one of the search's, from 9 μB on the guest", "ended": "as the one given"}, {"start": "one of the search's, from 3 μB on the guest", "energy_eV": 0.0}], "structure": {"cell_ang": [[5.374, 0.0, 0.0], [2.687, 4.654, 0.0], [-2.687, -1.551, 15.365]], "atoms_ang": ["Rh 1.344 0.776 1.084", "Rh 2.687 1.551 3.285", "Rh 4.031 2.327 5.488", "Rh 5.374 3.103 7.684", "Rh 6.718 3.879 9.858", "Rh 8.063 4.655 12.092", "Rh 2.689 3.102 1.077", "Rh 4.031 3.878 3.285", "Rh 5.374 4.654 5.486", "Rh 6.718 5.430 7.684", "Rh 8.062 6.206 9.885", "Rh 9.405 6.980 12.092", "Rh 10.749 7.757 14.267", "Rh 4.031 0.778 1.077", "Rh 5.374 1.551 3.285", "Rh 6.718 2.327 5.486", "Rh 8.062 3.103 7.684", "Rh 9.405 3.879 9.885", "Rh 10.747 4.655 12.092", "Rh 12.092 5.430 14.267", "Rh 5.373 3.102 1.077", "Rh 6.718 3.879 3.312", "Rh 8.062 4.654 5.486", "Rh 9.405 5.430 7.682", "Rh 10.748 6.206 9.885", "Rh 12.092 6.981 12.086", "Rh 13.436 7.757 14.267", "Fe 9.405 5.430 14.267"]}}, "guest_on_a_face_r2SCAN": {"face": "upper", "height_over_the_host's_outermost_atom_ang": -0.02, "neighbours_ang": "3 Rh at 2.629, 6 Rh at 2.687", "bader_charge_e": 0.71, "moment_muB": 3.44, "work_function_eV": {"upper_face": 4.98, "lower_face": 5.14}, "moment_muB_per_cell": 6.62, "starts_on_the_coarser_mesh": [{"start": "one of the search's, from 9 μB on the guest", "ended": "as the one given"}, {"start": "one of the search's, from 3 μB on the guest", "energy_eV": 0.0}], "structure": {"cell_ang": [[5.374, 0.0, 0.0], [2.687, 4.654, 0.0], [0.0, 0.0, 25.7]], "atoms_ang": ["Rh 1.338 0.772 6.286", "Rh 2.685 1.549 8.441", "Rh 4.028 2.325 10.631", "Rh 5.375 3.102 12.832", "Rh 6.721 3.880 14.993", "Rh 8.074 4.661 17.232", "Rh 2.681 3.099 6.292", "Rh 4.026 3.873 8.441", "Rh 5.371 4.653 10.619", "Rh 6.718 5.429 12.832", "Rh 8.064 6.207 15.044", "Rh 9.410 6.975 17.232", "Rh 10.760 7.757 19.382", "Rh 4.025 0.771 6.292", "Rh 5.368 1.549 8.441", "Rh 6.715 2.324 10.619", "Rh 8.062 3.102 12.832", "Rh 9.408 3.879 15.044", "Rh 10.746 4.661 17.232", "Rh 12.098 5.439 19.382", "Rh 5.369 3.099 6.292", "Rh 6.713 3.875 8.443", "Rh 8.060 4.653 10.619", "Rh 9.405 5.429 12.832", "Rh 10.752 6.207 15.044", "Rh 12.097 6.984 17.235", "Rh 13.437 7.757 19.382", "Fe 9.412 5.433 19.362"]}}, "clean_slab_r2SCAN": {"work_function_eV": 5.12, "largest_move_from_the_crystal's_sites_ang": 0.05}, "rigid_opening_with_guests_r2SCAN": {"columns": ["opening_ang", "energy_J_per_m2", "traction_GPa", "largest_moment_muB"], "rows": ["0 | 0.0 | 0.36 | 3.42", "0.25 | 0.425 | 28.5 | 3.47", "0.45 | 1.064 | 33.9 | 3.48", "0.65 | 1.731 | 32.2 | 3.48", "0.9 | 2.47 | 26.8 | 3.48", "1.4 | 3.509 | 15.3 | 3.47", "2.2 | 4.259 | 5.17 | 3.46", "apart | 4.606 | – | 3.45"]}, "rigid_opening_clean_r2SCAN": {"columns": ["opening_ang", "energy_J_per_m2", "traction_GPa"], "rows": ["0 | 0.0 | 0.17", "0.25 | 0.437 | 29.2", "0.45 | 1.093 | 34.5", "0.65 | 1.77 | 32.6", "0.9 | 2.513 | 26.8", "1.4 | 3.545 | 15.1", "2.2 | 4.276 | 4.88", "apart | 4.594 | –"]}, "notes_on_the_results": {"doubts": ["r²SCAN gave the host's atoms at the faces moments of up to 0.61 μB, though the crystal isn't a magnet. It tends to overstate metals' magnetism."]}, "run_times": ["r²SCAN relaxation of the crystal, in VASP (1 atoms): 168 s on 16 vCPUs (AMD EPYC).", "a search of cuts and their faces on the learned potential PET-MAD (7 atoms): 60 s on 16 vCPUs (Intel Xeon).", "r²SCAN relaxation of a slab, in VASP (7 atoms): 399 s on 16 vCPUs (AMD EPYC).", "r²SCAN trial of moments, in VASP (7 atoms): 632 s on 16 vCPUs (AMD EPYC).", "r²SCAN relaxation of a slab, from a shake, in VASP (7 atoms): 745 s on 16 vCPUs (AMD EPYC).", "a search of faces in a wider cell on the learned potential PET-MAD (28 atoms): 215 s on 16 vCPUs (AMD EPYC).", "r²SCAN relaxation of a slab, in VASP, 3 runs (28 atoms): 482 to 8,711 s each on 32 vCPUs (AMD EPYC, Intel Xeon).", "r²SCAN trial of moments, in VASP (28 atoms): 1,344 s on 32 vCPUs (AMD EPYC).", "r²SCAN relaxation of a slab, from a shake, in VASP (28 atoms): 6,677 s on 32 vCPUs (AMD EPYC).", "a search of a guest's sites on the learned potential PET-MAD (28 atoms): 92 s on 16 vCPUs (AMD EPYC).", "r²SCAN single point of the closed cell, in VASP, 3 runs (28 atoms): 384 to 2,694 s each on 32 vCPUs (AMD EPYC, Intel Xeon).", "r²SCAN single point of a slab, in VASP, 4 runs (28 atoms): 1,616 to 6,260 s each on 32 vCPUs (AMD EPYC, Intel Xeon).", "r²SCAN single point of a partly opened cut, in VASP, 12 runs (28 atoms): 842 to 5,875 s each on 32 vCPUs (AMD EPYC).", "PBEsol relaxation of the crystal, in VASP (1 atoms): 27 s on 16 vCPUs (AMD EPYC).", "PBEsol single point of the closed cell, in VASP, 3 runs (28 atoms): 501 to 1,963 s each on 32 vCPUs (AMD EPYC).", "PBEsol single point of a slab, in VASP, 4 runs (28 atoms): 475 to 5,038 s each on 32 vCPUs (AMD EPYC).", "PBEsol single point of a partly opened cut, in VASP, 3 runs (28 atoms): 564 to 2,524 s each on 32 vCPUs (AMD EPYC).", "RPBE relaxation of the crystal, in VASP (1 atoms): 35 s on 16 vCPUs (AMD EPYC).", "RPBE single point of the closed cell, in VASP, 2 runs (28 atoms): 401 to 2,846 s each on 32 vCPUs (AMD EPYC).", "RPBE single point of a slab, in VASP, 4 runs (28 atoms): 646 to 4,478 s each on 32 vCPUs (AMD EPYC, Intel Xeon).", "RPBE single point of a partly opened cut, in VASP, 2 runs (28 atoms): 758 to 2,115 s each on 32 vCPUs (AMD EPYC).", "r²SCAN+rVV10 single point of the closed cell, in VASP, 2 runs (28 atoms): 573 to 1,065 s each on 32 vCPUs (AMD EPYC).", "r²SCAN+rVV10 single point of a slab, in VASP, 4 runs (28 atoms): 882 to 7,410 s each on 32 vCPUs (AMD EPYC, Intel Xeon).", "r²SCAN+rVV10 single point of a partly opened cut, in VASP, 2 runs (28 atoms): 1,178 to 3,371 s each on 32 vCPUs (AMD EPYC).", "r²SCAN relaxation of the crystal with its guest, in VASP, 3 runs (28 atoms): 2,041 to 5,978 s each on 32 vCPUs (AMD EPYC, Intel Xeon)."]}